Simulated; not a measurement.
{"formula": "BaAl2O4", "space_group": "P2_12_12_1", "property": "dielectric response", "method": {"name": "r²SCAN perturbation theory, at 0 K", "program": "dft", "known_error": "In our tests against measurements, in r²SCAN, electronic permittivities of main-group and closed-shell compounds were typically 4% too high (65 crystals)."}, "notes": ["The indices and the reflectance, at normal incidence, hold well below the gap and above the vibrations, and the polarisability is by Clausius and Mossotti's relation. A single permittivity is a mean over directions, and the single index and the reflectance follow from the mean electronic permittivity. The principal indices are listed lowest first, and the birefringence is their spread.", "Tensors have x along a and y in the plane of a and b, and a Born tensor is that of the atom at its site's listed position, with a row for each direction of the field. An element's sites are numbered in the structure's order.", "The listed frequencies are harmonic, at Γ and transverse, with each degenerate set given once. Stability away from Γ wasn't calculated.", "The remaining notes are on the crystal's structure and ground state.", "The gap in r²SCAN is typically 20 to 30% too narrow, by our tests."], "caution": "Some of these results are doubtful; see the notes after them.", "values": {"static_permittivity": null, "electronic_permittivity": 2.86, "ionic_permittivity": null, "refractive_index": 1.69, "principal_refractive_indices": [1.687, 1.691, 1.693], "birefringence": 0.006, "reflectance_below_the_gap": 0.066, "electronic_polarisability_Å3_per_formula_unit": 9.52, "static_permittivity_tensor": null, "electronic_permittivity_tensor": [[2.85, 0, 0], [0, 2.86, 0], [0, 0, 2.86]], "born_charges_e": [{"site": "Ba", "mean": 2.64, "tensor": [[2.49, 0, 0.08], [0.01, 2.89, 0.01], [0.12, 0.01, 2.55]]}, {"site": "Al1", "mean": 2.49, "tensor": [[2.56, 0, 0.01], [-0.01, 2.37, 0.01], [0, 0.01, 2.53]]}, {"site": "Al2", "mean": 2.5, "tensor": [[2.57, 0, 0.03], [0.01, 2.39, -0.03], [0, 0, 2.55]]}, {"site": "O1", "mean": -1.95, "tensor": [[-1.67, 0, 0.18], [0.01, -2.51, 0], [0.2, 0, -1.67]]}, {"site": "O2", "mean": -1.9, "tensor": [[-1.78, -0.08, -0.08], [-0.1, -1.71, 0.36], [-0.03, 0.32, -2.2]]}, {"site": "O3", "mean": -1.9, "tensor": [[-2.12, -0.2, -0.14], [-0.24, -1.7, -0.26], [-0.16, -0.25, -1.87]]}, {"site": "O4", "mean": -1.89, "tensor": [[-2.05, 0.36, 0.19], [0.41, -1.73, -0.07], [0.19, -0.04, -1.89]]}], "infrared_active_frequencies_cm-1": [22, 48, 72, 86, 86, 94, 95, 105, 105, 114, 116, 132, 152, 157, 199, 209, 226, 239, 257, 267, 272, 279, 281, 307, 325, 328, 346, 364, 372, 377, 396, 403, 404, 422, 424, 428, 448, 456, 528, 568, 594, 608, 634, 636, 641, 643, 678, 703, 804, 815, 822, 837, 839, 857, 863, 883, 886, 898, 916, 942], "permittivity_that_each_adds": null, "other_optical_frequencies_cm-1": [62, 69, 75, 89, 110, 147, 202, 235, 265, 290, 372, 385, 414, 432, 510, 574, 637, 814, 843, 856, 930], "highest_polar_longitudinal_frequency_cm-1": 955}, "measured": ["Measured on BaAl2O4 (P63): refractive index 1.683 (at 589 nm)."], "structure": {"cell": {"a": 5.226, "b": 8.827, "c": 9.04}, "sites": [["Ba", "4a", 0.0042, 0.004, 0.2523], ["Al", "4a", 0.0122, 0.3086, 0.9183], ["Al", "4a", 0.0154, 0.6993, 0.9166], ["O", "4a", 0.0705, 0.5038, 0.9209], ["O", "4a", 0.1416, 0.7634, 0.7482], ["O", "4a", 0.1826, 0.7734, 0.069], ["O", "4a", 0.1855, 0.775, 0.429]], "relaxed_in": "r²SCAN", "starting_structure": "a guess, made by putting other elements into another crystal's structure, and relaxing or resizing it with learned potentials"}, "ground_state": {"method": "r²SCAN", "program": "dft", "energy_above_hull_meV_per_atom": 0, "magnetic_order": "none"}, "notes_on_the_results": {"notes": ["The static permittivity is too unsure to count as a result. A polar vibration, at 22 cm⁻¹, is too near zero to tell whether the crystal would distort, since for such a vibration a real frequency under 30 cm⁻¹ can't be told from an imaginary one. As calculated, the static permittivity would be 36.8 along a, 10.8 along b and 12.3 along c, with a mean of 20.0. The polar vibrations' mean frequency, weighted by what each adds and taken over inverse squares, is only roughly 28 cm⁻¹.", "The lowest optical vibration's kinetic energy is 80% O and 11% Ba, and the highest one's 80% O and 20% Al.", "The remaining notes are on the crystal's structure and ground state.", "The crystal's relaxation began in space group P2_1 with 28 atoms in the primitive cell, and ended within 0.03 Å of the higher symmetry of space group P2_12_12_1."]}, "run_times": {"this_property": ["r²SCAN DFPT Γ-point phonons, permittivity and Born charges with their ground state (28 atoms, 24 k-points, further k-points of its own for the field's response): 51 s on 16 vCPUs (AMD EPYC)."]}}